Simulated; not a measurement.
{"film": "amorphous Ga–Zn oxide (Ga:Zn = 5:1)", "defect": "an added N₂ molecule", "series": "N₂ molecules in amorphous Ga–Zn oxide (Ga:Zn = 5:1), from site to site", "method": "Plane-wave PAW DFT in our DFT code, at the one k-point (¼, ¼, ¼) and at the film's own fixed lattice. r²SCAN found the structures, with the middle of a smooth cutoff at 330 eV in the searches and then at 540 eV. HSE06, DD-PBE0 and HISS are single points at those structures, at 510 eV. DD-PBE0 has 1/ε∞ = 0.309 of exact exchange, by the film's calculated ε∞, and HISS is a double range-separated hybrid. An even number of electrons was relaxed without spin, and then tested for a lower magnetic state in r²SCAN, but not in the hybrids. \"HSE06, relaxed\" is no single point, but has each structure converged again in HSE06. At each charge DFT relaxed starting structures about the site. Where a first round of those gave a form of the wanted sort, with an even number of electrons, a learned potential proposed more. The lowest form of that sort was taken, which needn't be the lowest in the cell. Where hops were searched, it then settled, step by step, into any lower minimum that it reaches with its charge kept, either over less than 0.2 eV or, if that minimum is no hop away, by a way no higher than its lowest hop. The film wasn't annealed about it. Only whole, neutral N₂ was searched. The first starts lay within about 3.5 Å of the chosen O, and were followed wherever they relaxed to. No dispersion correction was added, which would lower a molecule's energy in the film. Its turning and rattling are treated as harmonic vibrations, which is crude in a wide void. A formation energy counts from the free molecule at rest. The edges are from a 2×2×2 mesh through Γ. Electrons that spread over more than a quarter of the atoms are the band's, and give no value. Atoms' charges and spins, lengths and harmonic wavenumbers are r²SCAN's, the last with all but the defect's own atoms held. A free energy adds the ideal gases, those atoms' modes and an O₂'s spin states, less the chosen O's three modes for each O of the film that those atoms include or replace, and no other change in the film's vibrations or edges. To see whether the glass itself had relaxed, each of r²SCAN's forms was undone and relaxed, which can miss a gain. A form one hop away wasn't, and may include one. It's the end of a hop that was recorded, and others may end lower. In, Ga and Zn count as bonded to O, F or N within 2.65, 2.35 and 2.5 Å, and to Cl within 0.35 more. Two anions are bonded within 2.1 Å, or 2.3 with Cl. A metal's count of O leaves out an added O₂. Its bond to O is broken or made if it passes that length by 0.15 Å on both sides. Coordinates are in Å from the middle of the defect's anions, or from the O that has most of a lone hole, as are a form's distances to the chosen site and to other forms. The film's change leaves out any atom that is added or taken out, with its bonds.", "film's_making": "The film is modelled by 8 cubic, periodic and stoichiometric cells of 174 atoms, with no surface and no hydrogen of their own. A learned potential cooled each from a melt, at 10 K/ps from 1,900 to 700 K, at no pressure. r²SCAN relaxed the cells to zero pressure, though a cube keeps a shear stress of about 1 GPa, and aged them: it put a vacancy (neutral, and +2) or a proton at each O, or a hydride beside each metal atom, relaxed, undid that and relaxed again, and kept any form that was over 0.04 eV lower with no O–O or metal–metal bond. A wider search can still find lower ones. A sputtered or ALD film isn't made so, and its structure may differ.", "known_errors": "At 30 sites of ten such defects in three compositions, r²SCAN's search was repeated with up to twice the starts and other random shakes. Of their 55 forms, 51 kept their energy within 0.05 eV. The other four differed by 0.3 to 0.5 eV (20 to 35% of r²SCAN's mean gap), two each way, so a search can miss a lower form. In cells four times as large, relaxed again in r²SCAN at the lower cutoff and with no new search, 55 formation energies moved by 0.13 eV, and 39 levels by 0.12 (root mean squares; both about 9% of that gap). Those of charged added O, of two holes and of two trapped electrons moved by up to 0.5. At the same structures, 16 r²SCAN levels differed in VASP by 0.04 eV, and 47 formation energies by 0.08 (root mean squares; 3 and 6% of that gap).", "lab_check": "No energy or level of this defect in an amorphous film was compared with a measurement, so those and their trends with composition are unchecked.", "cell": {"atoms": "Ga60 Zn12 O102", "side_Å": 12.77, "film's_density_g/cm³": 5.2}, "site": "cell 1, site 98, an O that was chosen beside its cell's widest void", "cell's_gap_eV": {"r²SCAN": 2.16, "HSE06": 3.38, "DD-PBE0": 4.69, "HISS": 4.34, "HSE06, relaxed": 3.43}, "charges": [{"charge": "0", "starting_structures": "27", "it_is": "an N₂ molecule", "bonds": ["N–N at 1.093 Å"], "its_anions": [{"atom": "N", "its_metals_(and_how_many_O_each_has)": "none", "Bader_charge_e": -0.05}, {"atom": "N", "its_metals_(and_how_many_O_each_has)": "none", "Bader_charge_e": -0.04}], "from_the_chosen_site_Å": 2.6, "film's_change": {"furthest_move": "O by 0.27 Å"}, "atoms_within_3.5_Å_xyz": "N -0.15 0.20 -0.49; N 0.15 -0.20 0.49; O -1.99 -1.88 0.18; O 0.61 -2.22 -1.50; O 0.40 1.98 1.93; O 2.51 1.13 0.57; O -2.36 1.41 -0.74; O 1.62 0.78 -2.33; Ga -2.95 -0.38 -0.42; Ga 1.80 0.86 2.37; Ga 3.04 0.45 -1.07; Zn 0.70 -0.87 -3.06; O 0.52 3.20 -0.81; Ga -1.03 -3.01 -1.08; Ga 2.22 -2.55 -0.64; Ga -2.05 0.92 -2.63; Ga -1.64 -2.31 1.99; Ga 1.81 2.92 0.54; O 1.33 -0.75 3.13", "its_own_atoms'_wavenumbers_cm⁻¹": [2400, 310, 239, 171, 147, 137], "formation_energy_eV": {"r²SCAN": 0.96, "HSE06": 1.34, "DD-PBE0": 1.31, "HISS": 1.25, "HSE06, relaxed": 1.34}, "to_add_for_a_free_energy_eV": {"against": "1 bar of N₂", "100 °C": 0.61}}], "note_on_the_runs": "A run of rough relaxations has up to four, with the time of all and the steps of the longest.", "run_times": ["rough r²SCAN relaxations of a search, in our DFT code, 9 runs (174 to 176 atoms): 63 to 1,178 s each on 4 vCPUs (AMD EPYC, Intel Xeon).", "relaxations with a learned potential, and not DFT (176 atoms): 7 s on one shared H100.", "r²SCAN relaxation and single point, in our DFT code, 2 runs (174 to 176 atoms): 272 to 324 s each on 8 vCPUs (AMD EPYC, Intel Xeon).", "single points in HSE06, DD-PBE0, HISS, with the search for lower states, in our DFT code, 2 runs (174 to 176 atoms): 40 to 51 s each on one H100.", "HSE06 relaxation and single point, in our DFT code, 2 runs (174 to 176 atoms): 22 to 23 s each on one H100.", "r²SCAN force constants by finite differences, in our DFT code, 2 runs (174 to 176 atoms): 215 to 372 s each on 8 vCPUs (AMD EPYC).", "the molecule N₂ in each method, with its modes, in our DFT code (2 atoms): 217 s on 8 vCPUs (AMD EPYC).", "single points in r²SCAN, HSE06, DD-PBE0, HISS, with the search for lower states, in our DFT code (174 atoms): 123 s on one H100.", "single points in HSE06, with the search for lower states, in our DFT code (174 atoms): 44 s on one H100."]}